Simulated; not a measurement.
{"material": "amorphous Ge₃N₄ on Ge(001), slab 2 of 3", "what": "A dielectric film's permittivity, and the inverse capacitance of its ideal interface, calculated in r²SCAN+rVV10", "check_against_measurements": "Neither the interface capacitance nor the permittivity was checked against measurements on such a channel. On six capacitors the same method's interface capacitance failed its check, doing worse than guessing. So it is only this model interface's, and shouldn't be taken for a real device's.", "starting_cell": "A slab has 20 Å of the channel, at r²SCAN's lattice from VASP, under 14 Å of the insulator, in a cell of 65 Å² with vacuum on both sides. Hydrogen closes the channel's back, and one of its deep planes is held. The film is one small network of tetrahedra, which stands in for the glass but repeats with the cell. Its own bonds all join a cation to an anion, hydrogen closes its top, and the interface is abrupt, with no interlayer. By our own rule, the channel's 8 cut bonds go to the film's anions. 16 networks were annealed by switching bonds under a model of springs. The learned potential PET-MAD relaxed 12 of low energy, of which 10 kept their bonds. r²SCAN in our DFT code (PAW, 500 eV) relaxed the lowest 3 of those to 0.04 eV/Å. The runs that made it aren't among those below.", "relaxation": "r²SCAN+rVV10 in our DFT code relaxed that cell again, to 0.01 eV/Å, on r²SCAN's lattice, at which it leaves the channel in slight tension (about 0.6% in Ge), with no spin and with only its lowest 3 Å held. No atom moved more than 0.36 Å. It wasn't searched for unstable modes.", "warnings": ["The channel is only about 2 to 3 nm thick, so it is a quantum well and not a wafer's inversion layer. The inverse capacitance includes the carriers' depth in it, and so depends on its thickness, on their sign and density, and on whether the interface holds them. In many such cells they spread through the whole well.", "The k-mesh is too coarse to resolve the subbands away from Γ, or any other valleys, and there is no spin–orbit coupling. Neither effect was tested.", "So small a cell of a glass gives only rough values."], "definitions": "The permittivity is along the film's normal. For a film of thickness t, 1/C per area is t/(ε ε₀) plus this one interface's inverse capacitance, and a capacitor's other interface adds its own. t counts from an arbitrary plane between the two sides, at the height 27.76 Å in the structure below, and each Å by which that plane is moved into the film adds 11.29/ε m²/F. A negative value only means that the film acts thinner than t. The added oxide thickness is the same quantity in Å of SiO₂. The channel's quantum capacitance is left out, and is a further term in series, which can be far larger.", "with_relaxed_ions": {"method": "r²SCAN+rVV10, on 3×3 k-points with 0.026 eV of Fermi–Dirac smearing. A charged sheet over the film draws in 3×10¹² holes per cm², and the values come from a straight line through the potential's change in the film. The ions relax in its field, at 0 K, with the film free along its normal and in shear but clamped in its plane. Constant forces cancel those that the first relaxation left.", "program": "Our DFT code (PAW, 500 eV)", "known_error": "The inverse capacitance depends on the model by several m²/F. Two of CaF₂ on Si(111), with 20 and 30 Å of Si, differ by 3.2. Four of SiO₂ on Si(001), with different bonding, were nearly 5 apart in a trial, which missed our bar of 2.9. The permittivity's error is unknown here. In thicker, unstrained crystalline films on metals it was a median of 4% from measurements, but four of five above 30 were 18 to 110% too high.", "warnings": ["Some of these results are doubtful; see the notes after them."], "why_null": "The film is too thin or uneven for one permittivity, which varies by 3% in its middle.", "errors_from_the_lines_bend_and_any_leak_alone": {"permittivity": 0.4, "inverse_capacitance_m2_per_F": 0.3}, "static_permittivity": null, "inverse_interface_capacitance_m2_per_F": 0.9, "added_oxide_thickness_A": 0.3, "notes_on_the_results": {"warnings": ["The gate stack's results may be inaccurate because the permittivity varies by 3.4% near the middle of the film. Use a thicker film of one material."]}}, "with_frozen_ions": {"method": "r²SCAN+rVV10, on 3×3 k-points with 0.026 eV of Fermi–Dirac smearing. A charged sheet over the film draws in 3×10¹² holes per cm², and the values come from a straight line through the potential's change in the film. The ions are frozen.", "program": "Our DFT code (PAW, 500 eV)", "known_error": "The inverse capacitance depends on the model by several m²/F. Two of CaF₂ on Si(111), with 20 and 30 Å of Si, differ by 3.2. Four of SiO₂ on Si(001), with different bonding, were nearly 5 apart in a trial, which missed our bar of 2.9. The permittivity's error is unknown here. In thicker, unstrained crystalline films on metals it was 5% too high on average.", "warnings": ["Some of these results are doubtful; see the notes after them."], "why_null": "The film is too thin or uneven for one permittivity, which varies by 6% in its middle.", "errors_from_the_lines_bend_and_any_leak_alone": {"permittivity": 0.3, "inverse_capacitance_m2_per_F": 0.9}, "electronic_permittivity": null, "inverse_interface_capacitance_m2_per_F": 0.9, "added_oxide_thickness_A": 0.3, "notes_on_the_results": {"warnings": ["The gate stack's results may be inaccurate because the permittivity varies by 5.5% near the middle of the film. Use a thicker film of one material."]}}, "structure": {"about": "As relaxed above.", "cell_in_the_plane_A": [[8.033, 0.0], [0.0, 8.033]], "symbols": "Ge Ge Ge Ge Ge Ge Ge Ge Ge Ge Ge Ge Ge Ge Ge Ge Ge Ge Ge Ge Ge Ge Ge Ge Ge Ge Ge Ge Ge Ge Ge Ge Ge Ge Ge Ge Ge Ge Ge Ge Ge Ge Ge Ge Ge Ge Ge Ge Ge Ge Ge Ge Ge Ge Ge Ge Ge Ge Ge Ge H H H H H H H H Ge Ge Ge Ge Ge Ge Ge Ge Ge Ge Ge Ge Ge Ge Ge Ge Ge Ge Ge Ge Ge Ge Ge Ge Ge Ge Ge Ge Ge N N N N N N N N N N N N N N N N N N N N N N N N N N N N N N N N N N N N N N N N N H H H H H H H H H", "positions_A": "0.30 3.84 27.10; 0.42 0.16 27.23; 3.70 8.04 27.11; 3.69 4.19 26.96; 0.16 6.05 25.92; 8.01 1.96 25.63; 3.85 6.14 25.58; 4.17 2.05 25.76; 1.90 6.03 24.17; 2.09 1.98 24.35; 6.09 6.06 24.49; 6.05 1.96 24.23; 2.00 3.96 22.88; 1.99 0.04 22.85; 6.04 7.96 22.91; 6.05 4.07 22.98; 8.02 4.02 21.50; 8.02 8.04 21.46; 4.03 8.00 21.50; 4.04 4.03 21.53; 8.05 6.02 20.09; 8.00 2.02 20.08; 4.02 6.01 20.09; 4.04 2.01 20.13; 2.02 6.01 18.68; 2.02 2.01 18.72; 6.03 6.02 18.69; 6.01 2.01 18.66; 2.01 4.00 17.28; 2.01 8.04 17.30; 6.02 8.03 17.28; 6.02 4.02 17.27; 8.04 4.01 15.88; 8.04 8.03 15.88; 4.01 8.03 15.88; 4.01 4.02 15.87; 8.04 6.02 14.48; 8.04 2.00 14.47; 4.01 6.03 14.47; 4.02 2.01 14.47; 2.01 6.02 13.06; 2.01 2.01 13.06; 6.03 6.03 13.07; 6.03 2.01 13.06; 2.01 4.01 11.66; 2.01 8.03 11.66; 6.03 8.03 11.66; 6.03 4.02 11.66; 8.03 4.02 10.26; 8.03 8.03 10.25; 4.02 8.03 10.25; 4.02 4.02 10.26; 8.03 6.02 8.85; 8.03 2.01 8.85; 4.02 6.02 8.85; 4.02 2.01 8.85; 2.01 6.02 7.47; 2.01 2.01 7.47; 6.02 6.02 7.47; 6.02 2.01 7.47; 2.01 4.83 6.50; 2.01 7.22 6.50; 2.01 3.21 6.50; 2.01 0.81 6.50; 6.02 4.83 6.50; 6.02 7.22 6.50; 6.02 0.81 6.50; 6.02 3.21 6.50; 7.21 0.78 39.93; 0.78 4.32 29.90; 3.39 7.19 35.47; 3.61 6.06 29.48; 2.97 7.74 32.08; 7.34 3.19 37.89; 6.16 6.04 36.74; 5.65 3.59 29.37; 4.52 2.14 38.98; 6.43 0.36 34.49; 2.73 2.16 28.76; 2.03 4.32 34.50; 0.53 6.00 38.91; 7.45 5.74 32.81; 4.50 4.91 32.30; 3.41 4.86 37.46; 0.53 0.28 36.97; 6.68 3.76 34.56; 7.19 3.92 41.01; 2.43 2.09 36.88; 2.87 4.58 40.41; 8.00 0.72 31.90; 5.80 0.54 29.34; 4.59 6.99 39.50; 5.38 2.08 32.06; 0.60 6.93 29.91; 2.21 0.61 40.41; 2.39 2.65 31.97; 1.42 1.19 34.36; 6.09 7.47 40.40; 3.64 6.17 40.83; 3.69 0.54 39.31; 7.34 2.08 41.23; 7.75 6.74 37.42; 0.72 7.69 39.79; 5.98 2.10 33.85; 7.94 5.53 31.04; 2.12 0.54 27.99; 2.54 7.73 33.91; 2.21 2.63 35.17; 3.79 3.04 37.56; 0.26 4.67 34.09; 7.46 7.85 28.77; 2.40 0.23 36.65; 4.79 2.04 28.83; 7.50 4.49 39.26; 3.71 1.37 31.89; 1.78 5.78 29.13; 5.83 5.09 33.54; 6.56 4.16 36.42; 2.93 5.40 35.76; 2.93 4.16 32.89; 2.09 3.43 27.53; 7.20 7.54 33.04; 6.30 1.81 38.63; 1.41 8.02 31.08; 4.44 4.69 28.61; 1.93 2.94 30.25; 4.48 7.47 28.72; 7.95 0.77 35.36; 3.99 6.40 31.32; 0.87 2.01 32.82; 7.45 3.74 28.78; 5.31 7.34 35.59; 2.16 5.12 38.78; 0.77 2.01 37.76; 5.31 3.70 31.20; 6.51 1.18 30.94; 4.81 5.92 38.01; 4.13 3.26 40.34; 4.32 2.88 41.27; 4.14 6.25 41.71; 6.59 6.70 40.80; 7.92 1.86 42.02; 5.85 4.44 41.49; 1.72 2.04 40.29; 0.17 4.57 41.96; 1.89 4.20 41.49; 2.49 0.31 41.88"}, "run_times": ["r²SCAN+rVV10 relaxation of the stack in our DFT code (147 atoms): 280 s on 32 vCPUs (AMD EPYC).", "r²SCAN+rVV10 gating of the stack with frozen ions in our DFT code (147 atoms): 813 s on 16 vCPUs (AMD EPYC).", "r²SCAN+rVV10 gating of the stack with relaxed ions in our DFT code (147 atoms): 1,344 s on 32 vCPUs (AMD EPYC)."]}